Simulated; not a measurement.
{"series": "Rh clusters on fluorinated α-Al₂O₃(0001), with 15.3 bridging F per nm²", "what_changes": "the number of atoms", "about": "These values are gathered from the members' own records, and the series may have further members that aren't given here. A pair of members is compared in the methods that have both. The methods disagree on it if two put it in opposite orders, each by more than any stated margin, and it's otherwise too close to tell if one is within that margin. Signs are counted likewise. A percentage is null where the mean size is within the margin. Agreement between methods doesn't show that they're right.", "quantities": [{"quantity": "heaped less flat, for the whole cluster (positive if flat is lower), in eV", "methods_and_checks": ["Slab DFT in our DFT code, on the lowest flat and heaped clusters that a search with learned potentials and DFT found. Each semilocal method relaxed those, and any hybrid's or VASP's values are single points. A positive binding is a gain. One that breaks or much stretches a bond of the slab counts as reacted, and is used only where no other was found, or where most clusters react. A cluster is heaped if an atom sits on top of others, or stands over 1.2 Å above one and clearly further from the slab, so an upright one counts. Any other is called flat, and can be tilted, puckered or even three-dimensional. Either may be a saddle. This method missed our own marks against measurements. In r²SCAN+rVV10, dimers' binding on metals had a median error of 47% (0.09 eV; always guessing the measured median gives 34%), too strong in 6 of 14, with the right sign in 10 of 11 changes over 0.1 eV. Lone atoms' binding, nearly all on metals, had a median error of 26% (0.53 eV; always guessing the measured median gives 15%), too strong in 21 of 26, with the right sign in 48 of 62 changes over 0.1 eV. Whether the flat cluster of six is the lower gave the observed wetting in 50 of 59 pairs, and wrongly said 'wets' in 9 and 'does not wet' in 0, while guessing that metals alone are wetted gets 50. No nitride, silica or passivated face was among these. The search can miss a form's lowest cluster, and the slab, its mesh or a sheet's cell can be too small. A search of twice the effort from another seed, on 25 random pairs whose surface mostly stays intact, ended over 0.1 eV lower for 8 of 129 structures and as much higher for 1 (by at most 1.2 eV, or 11% of that one's binding against free atoms). It found 6 forms that the first hadn't, and missed 3. With a denser mesh (and a metal one layer thicker) or a wider sheet, the binding per atom of 12 clusters of four against free atoms moved by at most 0.09 eV (2%). Heaped less flat moved by at most 0.11 eV (10% of its mean size), but for one case whose new search missed the lowest heap, by 2.0 eV."], "members": [{"member": "2 atoms", "note": "Its flat form's atoms differ in height by 1.1 Å, so that form isn't a level layer.", "r²SCAN+rVV10": -0.06, "PBEsol": -0.05, "rev-vdW-DF2": -0.02, "HSE06+D3(BJ)": 0.02}, {"member": "3 atoms", "r²SCAN+rVV10": -0.12, "PBEsol": -0.09, "rev-vdW-DF2": -0.04}, {"member": "4 atoms", "r²SCAN+rVV10": -0.48, "PBEsol": -0.04, "rev-vdW-DF2": 0.02, "HSE06+D3(BJ)": -0.48}, {"member": "5 atoms", "note": "Its flat form's atoms differ in height by 1.0 Å, so that form isn't a level layer. Its own record lists doubts.", "r²SCAN+rVV10": -1.15, "PBEsol": -1.28, "rev-vdW-DF2": -1.12}], "agreement": {"margin": 0.05, "all methods": {"on_each_member's_sign": {"agree": 1, "disagree": 0, "too_close_to_tell": 3}, "on_each_pair's_order": {"agree": 3, "disagree": 1, "too_close_to_tell": 2}}, "PBEsol against r²SCAN+rVV10": {"on_each_member's_sign": {"agree": 2, "disagree": 0, "too_close_to_tell": 2}, "on_each_pair's_order": {"agree": 3, "disagree": 0, "too_close_to_tell": 3}, "mean_difference": 0.0875, "mean_absolute_difference_as_percent_of_the_mean_size": 33.7, "mean_absolute_difference_in_changes_between_members_as_percent_of_their_mean_size": 47.7}, "rev-vdW-DF2 against r²SCAN+rVV10": {"on_each_member's_sign": {"agree": 1, "disagree": 0, "too_close_to_tell": 3}, "on_each_pair's_order": {"agree": 3, "disagree": 1, "too_close_to_tell": 2}, "mean_difference": 0.162, "mean_absolute_difference_as_percent_of_the_mean_size": 35.9, "mean_absolute_difference_in_changes_between_members_as_percent_of_their_mean_size": 39.9}, "HSE06+D3(BJ) against r²SCAN+rVV10": {"on_each_member's_sign": {"agree": 1, "disagree": 0, "too_close_to_tell": 1}, "on_each_pair's_order": {"agree": 1, "disagree": 0}, "mean_difference": 0.04, "mean_absolute_difference_as_percent_of_the_mean_size": 14.8, "mean_absolute_difference_in_changes_between_members_as_percent_of_their_mean_size": 19.0}}}, {"quantity": "binding of the last atom, against a lone adatom, in eV", "methods_and_checks": ["Slab DFT in our DFT code, on the lowest flat and heaped clusters that a search with learned potentials and DFT found. Each semilocal method relaxed those, and any hybrid's or VASP's values are single points. A positive binding is a gain. One that breaks or much stretches a bond of the slab counts as reacted, and is used only where no other was found, or where most clusters react. A cluster is heaped if an atom sits on top of others, or stands over 1.2 Å above one and clearly further from the slab, so an upright one counts. Any other is called flat, and can be tilted, puckered or even three-dimensional. Either may be a saddle. This method missed our own marks against measurements. In r²SCAN+rVV10, dimers' binding on metals had a median error of 47% (0.09 eV; always guessing the measured median gives 34%), too strong in 6 of 14, with the right sign in 10 of 11 changes over 0.1 eV. Lone atoms' binding, nearly all on metals, had a median error of 26% (0.53 eV; always guessing the measured median gives 15%), too strong in 21 of 26, with the right sign in 48 of 62 changes over 0.1 eV. Whether the flat cluster of six is the lower gave the observed wetting in 50 of 59 pairs, and wrongly said 'wets' in 9 and 'does not wet' in 0, while guessing that metals alone are wetted gets 50. No nitride, silica or passivated face was among these. The search can miss a form's lowest cluster, and the slab, its mesh or a sheet's cell can be too small. A search of twice the effort from another seed, on 25 random pairs whose surface mostly stays intact, ended over 0.1 eV lower for 8 of 129 structures and as much higher for 1 (by at most 1.2 eV, or 11% of that one's binding against free atoms). It found 6 forms that the first hadn't, and missed 3. With a denser mesh (and a metal one layer thicker) or a wider sheet, the binding per atom of 12 clusters of four against free atoms moved by at most 0.09 eV (2%). Heaped less flat moved by at most 0.11 eV (10% of its mean size), but for one case whose new search missed the lowest heap, by 2.0 eV."], "members": [{"member": "2 atoms", "note": "Its flat form's atoms differ in height by 1.1 Å, so that form isn't a level layer.", "r²SCAN+rVV10": 2.49, "PBEsol": 3.93, "rev-vdW-DF2": 3.41, "HSE06+D3(BJ)": 1.54}, {"member": "3 atoms", "r²SCAN+rVV10": 3.07, "PBEsol": 4.03, "rev-vdW-DF2": 3.51}, {"member": "4 atoms", "r²SCAN+rVV10": 3.6, "PBEsol": 4.42, "rev-vdW-DF2": 3.9}, {"member": "5 atoms", "note": "Its flat form's atoms differ in height by 1.0 Å, so that form isn't a level layer. Its own record lists doubts.", "r²SCAN+rVV10": 3.67, "PBEsol": 4.89, "rev-vdW-DF2": 4.29}, {"member": "6 atoms", "note": "Its own record lists doubts.", "r²SCAN+rVV10": 3.67, "PBEsol": 4.49, "rev-vdW-DF2": 4.0}], "agreement": {"margin": 0.05, "all methods": {"on_each_member's_sign": {"agree": 5, "disagree": 0}, "on_each_pair's_order": {"agree": 9, "disagree": 0, "too_close_to_tell": 1}}, "PBEsol against r²SCAN+rVV10": {"on_each_member's_sign": {"agree": 5, "disagree": 0}, "on_each_pair's_order": {"agree": 9, "disagree": 0, "too_close_to_tell": 1}, "mean_difference": 1.05, "mean_absolute_difference_as_percent_of_the_mean_size": 31.9, "mean_absolute_difference_in_changes_between_members_as_percent_of_their_mean_size": 55.4}, "rev-vdW-DF2 against r²SCAN+rVV10": {"on_each_member's_sign": {"agree": 5, "disagree": 0}, "on_each_pair's_order": {"agree": 9, "disagree": 0, "too_close_to_tell": 1}, "mean_difference": 0.522, "mean_absolute_difference_as_percent_of_the_mean_size": 15.8, "mean_absolute_difference_in_changes_between_members_as_percent_of_their_mean_size": 51.7}}}, {"quantity": "energy per atom over the bulk metal, in eV", "methods_and_checks": ["Slab DFT in our DFT code, on the lowest flat and heaped clusters that a search with learned potentials and DFT found. Each semilocal method relaxed those, and any hybrid's or VASP's values are single points. A positive binding is a gain. One that breaks or much stretches a bond of the slab counts as reacted, and is used only where no other was found, or where most clusters react. A cluster is heaped if an atom sits on top of others, or stands over 1.2 Å above one and clearly further from the slab, so an upright one counts. Any other is called flat, and can be tilted, puckered or even three-dimensional. Either may be a saddle. This method missed our own marks against measurements. In r²SCAN+rVV10, dimers' binding on metals had a median error of 47% (0.09 eV; always guessing the measured median gives 34%), too strong in 6 of 14, with the right sign in 10 of 11 changes over 0.1 eV. Lone atoms' binding, nearly all on metals, had a median error of 26% (0.53 eV; always guessing the measured median gives 15%), too strong in 21 of 26, with the right sign in 48 of 62 changes over 0.1 eV. Whether the flat cluster of six is the lower gave the observed wetting in 50 of 59 pairs, and wrongly said 'wets' in 9 and 'does not wet' in 0, while guessing that metals alone are wetted gets 50. No nitride, silica or passivated face was among these. The search can miss a form's lowest cluster, and the slab, its mesh or a sheet's cell can be too small. A search of twice the effort from another seed, on 25 random pairs whose surface mostly stays intact, ended over 0.1 eV lower for 8 of 129 structures and as much higher for 1 (by at most 1.2 eV, or 11% of that one's binding against free atoms). It found 6 forms that the first hadn't, and missed 3. With a denser mesh (and a metal one layer thicker) or a wider sheet, the binding per atom of 12 clusters of four against free atoms moved by at most 0.09 eV (2%). Heaped less flat moved by at most 0.11 eV (10% of its mean size), but for one case whose new search missed the lowest heap, by 2.0 eV."], "members": [{"member": "2 atoms", "note": "Its flat form's atoms differ in height by 1.1 Å, so that form isn't a level layer.", "r²SCAN+rVV10": 4.35, "PBEsol": 4.7, "rev-vdW-DF2": 4.28}, {"member": "3 atoms", "r²SCAN+rVV10": 3.74, "PBEsol": 4.01, "rev-vdW-DF2": 3.68}, {"member": "4 atoms", "r²SCAN+rVV10": 3.31, "PBEsol": 3.56, "rev-vdW-DF2": 3.28}, {"member": "5 atoms", "note": "Its flat form's atoms differ in height by 1.0 Å, so that form isn't a level layer. Its own record lists doubts.", "r²SCAN+rVV10": 3.03, "PBEsol": 3.21, "rev-vdW-DF2": 2.96}, {"member": "6 atoms", "note": "Its own record lists doubts.", "r²SCAN+rVV10": 2.85, "PBEsol": 3.03, "rev-vdW-DF2": 2.8}], "agreement": {"margin": 0.04, "all methods": {"on_each_member's_sign": {"agree": 5, "disagree": 0}, "on_each_pair's_order": {"agree": 10, "disagree": 0}}, "PBEsol against r²SCAN+rVV10": {"on_each_member's_sign": {"agree": 5, "disagree": 0}, "on_each_pair's_order": {"agree": 10, "disagree": 0}, "mean_difference": 0.246, "mean_absolute_difference_as_percent_of_the_mean_size": 7.1, "mean_absolute_difference_in_changes_between_members_as_percent_of_their_mean_size": 11.6}, "rev-vdW-DF2 against r²SCAN+rVV10": {"on_each_member's_sign": {"agree": 5, "disagree": 0}, "on_each_pair's_order": {"agree": 10, "disagree": 0}, "mean_difference": -0.056, "mean_absolute_difference_as_percent_of_the_mean_size": 1.6, "mean_absolute_difference_in_changes_between_members_as_percent_of_their_mean_size": 2.7}}}]}